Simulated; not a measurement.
{"formula": "Y2PtGe3", "space_group": "Fmmm", "property": "plasma frequency and Fermi velocity", "method": {"name": "r²SCAN", "program": "The DFT code and BoltzTraP2 26.3.1", "known_error": "In our tests on 28 metals, its plasma frequencies missed the measured ones by 13% in the median and were mostly too high, most of all in the magnets Fe and FeSn, at 1.7 and 2.6 times the measured."}, "notes": ["BoltzTraP2 interpolated the bands from 381 irreducible k-points. The sums over the Fermi surface are at 300 K, without spin–orbit coupling. The plasma frequency is Drude's, unscreened. All electrons are taken to have one mean free path λ, which isn't calculated. Correlations that make electrons heavier are left out."], "structure": {"cell": {"a": 8.345, "b": 8.22, "c": 14.481}, "sites": [["Y", "8f", 0.25, 0.25, 0.25], ["Y", "8h", 0, 0.2514, 0], ["Pt", "8i", 0, 0, 0.1673], ["Ge", "8i", 0, 0, 0.3331], ["Ge", "16n", 0.2482, 0, 0.0837]], "relaxed_in": "r²SCAN", "starting_structure": "a guess, made by putting other elements into a known structure and scaling its cell"}, "values": {"plasma_frequency_eV": 3.32, "rms_fermi_velocity_1e5_m_per_s": 4.55, "resistivity_times_mean_free_path_1e-16_ohm_m2": 21.2, "lowest_plasma_frequency_eV": 2.89, "highest_plasma_frequency_eV": 3.54, "resistivity_times_mean_free_path_along_best_axis_1e-16_ohm_m2": 18.2, "resistivity_times_mean_free_path_along_worst_axis_1e-16_ohm_m2": 25.5}, "ground_state": {"method": "r²SCAN", "program": "dft", "energy_above_hull_meV_per_atom": 4, "magnetic_order": "none"}, "notes_on_the_results": {"notes": ["The plasma frequency is 3.54 eV along a, 3.50 along b and 2.89 along c, with a root mean square of 3.32. On their own k-mesh, these sums have 0.42 states per eV and atom at the Fermi level.", "The resistivity times λ is 18.2 × 10⁻¹⁶ Ω m² along a, 21.1 along b and 25.5 along c, with a harmonic mean of 21.2."]}, "run_times": {"this_property": ["r²SCAN single point with band energies, 5 runs (12 atoms, 192 k-points): from 13 s (bands at 62 k-points) to 38 s (bands at 320 k-points) on 16 vCPUs, summing to 2.2 min.", "BoltzTraP2, band interpolation and Boltzmann transport, 3 runs (12 atoms, 4 bands): from 3 s (62 irreducible k-points) to 5 s (381 irreducible k-points) on 4 vCPUs (AMD EPYC), summing to 12 s.", "Together these used 36 vCPU-minutes."]}}